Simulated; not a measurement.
{"property": "nucleation of a metal on a surface: a small cluster, flat against heaped", "metal": "W", "atoms": 5, "substrate": "bare IrO₂(110)", "series": ["W clusters on bare IrO₂(110), by the number of atoms", "Clusters of 5 atoms on bare IrO₂(110), by the metal", "Clusters of 5 W atoms, by the substrate"], "slab": "The slab was cut from the bulk crystal, with 3 trilayers. The lowest is held at the bulk's places. Its cell has 108 atoms. This thin slab shears by about 0.2 Å across its rows, which a thick one may not.", "method": "Plane-wave PAW DFT, with a dipole correction, a 3×3 k-mesh and 0.15 eV of Gaussian smearing, from which the energies are extrapolated to none. r²SCAN+rVV10 (cutoff 570 eV) chose the structures. RPBE (510 eV) and PBEsol (510 eV) relaxed those again wherever they give a value, with no wider search. All are on r²SCAN+rVV10's lattice. In the DFT code each final energy had a search for lower electronic states with collinear spins, which doesn't try every magnetic order. There is no spin–orbit, zero-point or thermal term, and no vibrations were calculated. The free atom is in each method's lowest state, which needn't be the real atom's.", "search": "The learned potentials PET-MAD-S v1.6.0 and PET-OMat-S v1.0.0 (with D3) and a third one relaxed 470 random, grown and altered starts, and any that split or came within 4.3 Å of its periodic image was dropped. r²SCAN+rVV10 at 450 eV on a 2×2 k-mesh shifted off Γ began to relax 30 of their low structures, and went on with 9, of which 5 had the full settings. A potential also chose some of the relaxations' steps, but every structure here ends on DFT's own forces (at most 0.06 eV/Å, or 0.08 in the other relaxed methods).", "definitions": "A cluster is heaped if an atom sits on top of others, or stands over 1.2 Å above one and clearly further from the slab, so an upright one counts. Any other is called flat, and can be tilted, puckered or even three-dimensional. Either may be a saddle. One under which a bond of the slab has parted counts apart, as reacted. Reactions, alloying and defects weren't searched for. But for their difference, the energies are of the lower of flat and heaped, and a positive binding is a gain.", "known_errors": "This method missed our own marks against measurements. In r²SCAN+rVV10, dimers' binding on metals had a median error of 47% (0.09 eV; always guessing the measured median gives 34%), too strong in 6 of 14, with the right sign in 10 of 11 changes over 0.1 eV. Lone atoms' binding, nearly all on metals, had a median error of 26% (0.53 eV; always guessing the measured median gives 15%), too strong in 21 of 26, with the right sign in 48 of 62 changes over 0.1 eV. Whether the flat cluster of six is the lower gave the observed wetting in 50 of 59 pairs, and wrongly said 'wets' in 9 and 'does not wet' in 0, while guessing that metals alone are wetted gets 50. No nitride, silica or passivated face was among these. A search of twice the effort from another seed, on 25 random pairs of this sort, ended over 0.1 eV lower for 8 of 129 structures and as much higher for 1 (by at most 1.2 eV, or 11% of that one's binding against free atoms). It found 6 forms that the first hadn't, and missed 3. With a denser mesh (and a metal one layer thicker) or a wider sheet, the binding per atom of 12 clusters of four against free atoms moved by at most 0.09 eV (2%). Heaped less flat moved by at most 0.11 eV (10% of its mean size), but for one case whose new search missed the lowest heap, by 2.0 eV.", "doubts": ["Some of these results are doubtful; see the notes after them."], "energies_eV": {"heaped less flat, for the whole cluster (positive if flat is lower)": {"r²SCAN+rVV10": -0.67, "PBEsol": -0.78}, "binding per atom, against lone adatoms": {"r²SCAN+rVV10": 0.37}, "binding of the last atom, against a lone adatom": {"r²SCAN+rVV10": 0.69}, "energy per atom over the bulk metal": {"r²SCAN+rVV10": 1.11, "RPBE": 1.22, "PBEsol": 1.26}, "binding per atom, against free atoms": {"r²SCAN+rVV10": 7.24, "RPBE": 6.44, "PBEsol": 7.88}, "binding against two clusters, of 3 and 2 atoms": {"r²SCAN+rVV10": 0.15, "RPBE": 0.77, "PBEsol": 0.53}}, "agreement_on_the_sign": {"heaped less flat, for the whole cluster (positive if flat is lower)": "all 2 methods agree"}, "changes_of_form": ["In RPBE the flat cluster reacted with the surface."], "reacted_over_the_lowest_intact_in_r²SCAN+rVV10_eV": -3.8, "structures_in_r²SCAN+rVV10": {"surface_cell_ang": [[11.4, 0.0], [-4.37, 10.52]], "flat": {"shape": "planar", "raised_atoms": 0, "distances_between_neighbours_ang": [2.4, 2.5, 2.53, 2.58, 2.85, 2.91, 2.99], "each_atom's_nearest_in_the_slab_ang": ["O 1.93, O 1.98", "O 1.98", "O 2.01", "O 2.00, O 2.02", "O 2.10, O 2.20"], "heights_over_the_clean_slab's_highest_atom_but_H_ang": [0.48, 1.03, 1.15, 0.78, 0.95], "largest_move_of_a_slab_atom_but_H_ang": 0.46, "bader_charge_e": 4.42, "atoms'_Hirshfeld_moments_muB": [0.6, -0.4, 0.5, 0.2, 0.5], "moment_of_the_cell_muB": 2.4, "work_function_eV": 4.47, "binding_within_the_cluster_lifted_off_and_frozen_eV": 14.14, "binding_of_that_frozen_cluster_to_the_slab_eV": 21.41, "distance_to_its_periodic_image_ang": 6.4, "atoms_from_its_middle_ang": ["W -2.92 0.69 -0.40", "W -0.55 -0.80 0.15", "W 1.52 -2.00 0.28", "W 2.09 0.41 -0.10", "W -0.14 1.70 0.07"], "nearest_slab_atoms_ang": ["O -4.61 -0.23 -0.52", "O -1.94 -1.92 -0.69", "O -2.24 0.45 -2.24", "O 3.84 1.23 -0.63", "O 0.80 -3.56 -0.76", "O 1.75 0.66 -2.08", "O 1.27 3.02 -0.75", "O -0.91 2.47 -1.84", "Ir -2.96 2.38 -1.98", "Ir -0.24 0.51 -2.16", "Ir -3.39 -1.22 -2.01", "Ir 2.36 -1.25 -2.10", "Ir 2.78 2.37 -2.04", "O 0.40 -1.34 -2.53", "O -4.98 2.23 -1.98", "Ir -0.69 -2.93 -2.05", "O 3.03 -3.11 -2.15", "Ir 0.16 4.14 -2.05", "O 4.36 -1.11 -1.88"]}, "heaped": {"shape": "three-dimensional", "raised_atoms": 1, "distances_between_neighbours_ang": [2.36, 2.47, 2.5, 2.55, 2.59, 2.81, 2.86, 2.89, 3.3], "each_atom's_nearest_in_the_slab_ang": ["O 1.96", "O 1.92", "O 1.93, O 2.02", "O 1.93, O 2.11", "O 3.90"], "heights_over_the_clean_slab's_highest_atom_but_H_ang": [0.82, 0.92, 0.59, 0.74, 2.53], "largest_move_of_a_slab_atom_but_H_ang": 0.53, "bader_charge_e": 4.01, "atoms'_Hirshfeld_moments_muB": [-0.2, 0.7, 0.0, 0.5, 0.1], "moment_of_the_cell_muB": 0.4, "work_function_eV": 4.04, "binding_within_the_cluster_lifted_off_and_frozen_eV": 16.5, "binding_of_that_frozen_cluster_to_the_slab_eV": 19.72, "distance_to_its_periodic_image_ang": 7.3, "atoms_from_its_middle_ang": ["W -1.49 -0.72 -0.30", "W 0.45 -2.06 -0.20", "W 1.57 0.50 -0.53", "W -0.53 2.01 -0.38", "W 0.00 0.26 1.41"], "nearest_slab_atoms_ang": ["O -0.01 -3.78 -0.89", "O 3.28 1.33 -0.82", "O 0.78 3.34 -0.85", "O -2.86 -2.00 -0.87", "O 0.99 0.69 -2.46", "O -1.72 2.47 -2.06", "Ir -1.03 0.55 -2.41", "Ir 1.59 -1.24 -2.39", "Ir 2.10 2.42 -2.28", "O -3.05 0.45 -2.35", "Ir -0.57 4.15 -2.25", "O -0.37 -1.29 -2.86", "Ir -1.44 -2.89 -2.24", "O 2.28 -3.11 -2.32", "O 3.60 -1.09 -2.21", "Ir -4.15 -1.16 -2.26", "O -1.87 4.99 -1.05"]}, "reacted": {"shape": "three-dimensional", "distances_between_neighbours_ang": [2.54, 2.81, 2.9, 2.91, 2.92, 3.08], "each_atom's_nearest_in_the_slab_ang": ["O 1.77, O 1.89", "O 1.92, O 1.95, O 2.04", "O 1.92, O 1.98, O 1.98", "O 1.90, O 2.03", "O 1.89, O 1.96"], "heights_over_the_clean_slab's_highest_atom_but_H_ang": [0.56, 0.56, 0.54, 1.79, 0.43], "slab_bonds_parted": {"Ir–O": 5}, "largest_move_of_a_slab_atom_but_H_ang": 2.79, "bader_charge_e": 7.48, "atoms'_Hirshfeld_moments_muB": [0.0, 0.7, -0.6, 0.7, 0.0], "moment_of_the_cell_muB": -1.6, "work_function_eV": 4.29, "distance_to_its_periodic_image_ang": 6.3, "atoms_from_its_middle_ang": ["W 0.92 -2.67 -0.21", "W 2.12 0.58 -0.22", "W -0.44 2.30 -0.24", "W -0.25 -0.31 1.01", "W -2.35 0.10 -0.34"], "nearest_slab_atoms_ang": ["O 1.62 -4.28 0.01", "O -4.12 -0.58 -0.36", "O 0.00 -2.16 1.36", "O -0.78 4.17 -0.53", "O 4.00 0.90 -0.49", "O 2.05 0.32 -2.15", "O -1.88 0.03 -2.25", "O -0.53 2.11 -2.20", "O 0.78 1.45 1.07", "O 0.63 -1.69 -2.00", "Ir -0.59 -3.30 -1.93", "Ir -2.56 1.98 -1.95", "Ir -2.94 -1.72 -1.97", "Ir 3.08 2.11 -1.97", "Ir 0.70 3.73 -2.00", "Ir 2.69 -1.61 -1.86", "Ir 0.06 0.20 -1.99", "O 3.41 -3.47 -1.75", "O -4.57 1.85 -1.73", "O 1.00 -4.23 -3.01", "Ir 2.34 -5.13 -1.77"]}}, "lone_adatom": {"binding_against_the_free_atom_eV": {"r²SCAN+rVV10": 6.88}, "in_r²SCAN+rVV10": {"each_atom's_nearest_in_the_slab_ang": ["O 1.78, O 1.96, O 2.03"], "heights_over_the_clean_slab's_highest_atom_but_H_ang": [0.43], "largest_move_of_a_slab_atom_but_H_ang": 1.05, "bader_charge_e": 1.9, "atoms'_Hirshfeld_moments_muB": [0.8], "moment_of_the_cell_muB": 1.6, "work_function_eV": 5.52}}, "free_atom's_unpaired_electrons": {"r²SCAN+rVV10": 6.0, "RPBE": 6.0, "PBEsol": 6.0}, "bulk_metal_cohesive_energy_eV": {"r²SCAN+rVV10": 8.35, "RPBE": 7.66, "PBEsol": 9.14}, "clean_slab_in_r²SCAN+rVV10": {"work_function_eV": 6.09}, "other_runs": "Those of the lone adatom, the clean slab and the other references are in this pair's record of two atoms, and each smaller cluster's in its own.", "notes_on_the_results": {"doubts": ["Under the lone adatom, a slab atom over 4.5 Å away moved by 0.5 Å, so its energy may include a change of the surface itself.", "Under the heaped cluster of 4, a slab atom over 4.5 Å away moved by 0.5 Å, so its energy may include a change of the surface itself.", "With 4 W a learned potential gave a lower structure that came too near its periodic image, such as an endless chain, so a larger cell may hold a lower and longer shape.", "With 1, 3, 4 and 5 W a reacted structure lies lower in r²SCAN+rVV10, so the intact ones that the energies use are only metastable."]}, "run_times": ["relaxations with a learned potential, and not DFT, 5 runs (113 atoms): 2 to 25 s each on one shared H100.", "search for a cluster's structures on the learned potential PET-MAD-S v1.6.0 (113 atoms): 1,108 s on 8 vCPUs (AMD EPYC).", "search for a cluster's structures on the learned potential PET-OMat-S v1.0.0 (113 atoms): 794 s on 8 vCPUs (AMD EPYC).", "r²SCAN+rVV10 points of a first look at a cluster, in the DFT code, 17 runs (113 atoms): 223 to 897 s each on 16 vCPUs (AMD EPYC, AMD EPYC 9755, Intel Xeon, Intel Xeon 6975P-C, Intel Xeon Platinum 8124M).", "r²SCAN+rVV10 points of a first look at a cluster (first steps chosen on PET-OMat-S v1.0.0, corrected to them), in the DFT code, 7 runs (113 atoms): 305 to 600 s each on 16 vCPUs (AMD EPYC, AMD EPYC 9755, Intel Xeon 6975P-C).", "r²SCAN+rVV10 points of a first look at a cluster (first steps chosen on PET-MAD-S v1.6.0, corrected to them), in the DFT code, 6 runs (113 atoms): 231 to 1,223 s each on 16 vCPUs (AMD EPYC, AMD EPYC 9755, Intel Xeon, Intel Xeon 6975P-C).", "r²SCAN+rVV10 points that relax a cluster (first steps chosen on PET-OMat-S v1.0.0, corrected to them), in the DFT code, 2 runs (113 atoms): 906 to 1,949 s each on 16 vCPUs (AMD EPYC, Intel Xeon).", "r²SCAN+rVV10 points that relax a cluster, in the DFT code, 4 runs (113 atoms): 621 to 1,647 s each on 16 vCPUs (Intel Xeon).", "r²SCAN+rVV10 points that relax a cluster (first steps chosen on PET-MAD-S v1.6.0, corrected to them), in the DFT code, 2 runs (113 atoms): 270 to 787 s each on 16 vCPUs (AMD EPYC, Intel Xeon).", "r²SCAN+rVV10 points that relax a cluster, in the DFT code (113 atoms): 262 s on 8 vCPUs (Intel Xeon).", "r²SCAN+rVV10 points that relax a cluster, with the search for lower states, in the DFT code, 3 runs (113 atoms): 1,352 to 3,305 s each on 32 vCPUs (AMD EPYC).", "r²SCAN+rVV10 points that relax a cluster, with the search for lower states (first steps chosen on PET-MAD-S v1.6.0, corrected to them), in the DFT code, 2 runs (113 atoms): 1,992 to 2,333 s each on 32 vCPUs (Intel Xeon).", "RPBE points that relax a cluster, with the search for lower states, in the DFT code, 4 runs (113 atoms): 476 to 3,273 s each on 32 vCPUs (AMD EPYC, Intel Xeon).", "PBEsol points that relax a cluster, with the search for lower states, in the DFT code, 2 runs (113 atoms): 782 to 859 s each on 32 vCPUs (AMD EPYC, Intel Xeon).", "r²SCAN+rVV10 single points of a cluster lifted off its slab, with the search for lower states, in the DFT code, 2 runs (5 atoms): 409 to 618 s each on 8 vCPUs (AMD EPYC 9755)."]}